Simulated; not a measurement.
{"formula": "YAlH6", "space_group": "R-3m", "property": "orbital make-up of the electronic states", "method": {"name": "r²SCAN, with Löwdin's projections of the states", "program": "our DFT code", "known_error": "In our tests on 61 crystals, our DFT code and VASP agreed within 0.05 eV on a centre and 1 point on a share nine times in ten, but another choice of orbitals often changes a share by 10 to 60% of itself, and typically moves a centre by 0.1 eV, or by 0.3 for an early metal's d and 0.7 for a metal's p."}, "notes": ["Our DFT code projects the states on free atoms' orbitals, made orthogonal by Löwdin's method, and our own script averages over energy, so counts and shares are approximate.", "A shell's centre is the mean energy of the middle 80% of its filled states, over all its element's atoms, and its marks are the means around their 10% and 90% points. Its count includes its share of the bonds, so a formally empty shell has one too.", "Energies are from the valence-band top, and states are counted down to −12 eV, or −17 for Y 4d and Al 3p. A shell may have gaps between its marks, so its centre is a mean and needn't be a level. Weight in a distant band can pull a mark far out, and the centre too.", "The shares of the highest filled and the lowest empty state are means over any states that are degenerate with them. Those within 0.3 eV can differ, since a flatter band nearby can outweigh that state.", "The rest of the states lies in shells that aren't named, such as most elements' outer s, or in no orbital, as between the atoms. Most metals' empty p shells aren't projected on, so their neighbours' counts and shares take in part of that weight.", "The d shell of Y is wide enough to take in part of the neighbours' states, so its weight in the filled states can be too high.", "The remaining notes are on the crystal's structure and ground state.", "The gap in r²SCAN is typically 20 to 30% too narrow, by our tests."], "values": {"filled_shells": {"Y 4d": {"electrons_per_atom": 1.9, "centre_eV": -2.8, "lower_mark_eV": -5.6, "upper_mark_eV": -0.6}, "Al 3p": {"electrons_per_atom": 1.8, "centre_eV": -3.56, "lower_mark_eV": -5.6, "upper_mark_eV": -1.4}, "H 1s": {"electrons_per_atom": 1.2, "centre_eV": -2.95, "lower_mark_eV": -6.6, "upper_mark_eV": -0.5}}, "shares_within_0.3_eV_of_the_valence_band_top_percent": {"H 1s": 83, "Y 4d": 11, "Al 3p": 2, "the rest": 4}, "shares_within_0.3_eV_of_the_conduction_band_bottom_percent": {"Y 4d": 82, "H 1s": 2, "Al 3p": 1, "the rest": 15}, "shares_of_the_highest_filled_state_percent": {"H 1s": 89, "Y 4d": 8, "the rest": 2}, "shares_of_the_lowest_empty_state_percent": {"Y 4d": 73, "H 1s": 2, "the rest": 25}}, "structure": {"cell": {"a": 6.248, "c": 5.988}, "sites": [["Y", "3a", 0, 0, 0], ["Al", "3b", 0, 0, 0.5], ["H", "18h", 0.1215, 0.8785, 0.6819]], "relaxed_in": "r²SCAN", "starting_structure": "a guess, made by putting other elements into another crystal's structure, and relaxing or resizing it with learned potentials"}, "ground_state": {"method": "r²SCAN", "program": "our DFT code", "energy_above_hull_meV_per_atom": 36, "magnetic_order": "none"}, "run_times": {"this_property": ["Our DFT code, r²SCAN single point with density of states (8 atoms, 6×6×6 k-mesh, 14×14×14 k-mesh for the density of states): 16 s on 4 vCPUs (Intel Xeon)."]}}